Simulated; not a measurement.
{"title": "Diffusion of Mo through V₂N, as an interstitial", "series": ["Guests in V₂N, between the sites", "Mo in conducting nitrides, between the sites"], "method": "Plane-wave PAW DFT in our DFT code, in a neutral periodic cell of the ideal crystal, of fixed size, at 0 K, with no zero-point energy or spin–orbit coupling. The learned potential PET-MAD-S 1.6 proposed starting structures, and gives none of the values. r²SCAN relaxed them with quicker settings: a 2×2×2 k-mesh, a smearing of 0.2 eV, coarser grids, larger cores for a host's late metals, and plane waves that fade out around 390 eV. r²SCAN's energies are single points at those structures, on a 6×6×6 mesh (interpolated from a coarser one) with that cutoff at 510 eV and a search for lower electronic and magnetic states, and are extrapolated from a smearing of 0.1 eV to none. PBEsol, RPBE and optB86b-vdW gave single points on the coarse mesh, with spin only where r²SCAN has moments and with those structures stretched to each one's own lattice, and take r²SCAN's correction for the mesh. HSE06 did likewise at r²SCAN's lattice, for r²SCAN's lowest form and highest saddle alone, though a hybrid on so coarse a mesh is unreliable in a conductor.", "search": "The potential found 36 forms and tried 138 paths between them. r²SCAN then made 36 relaxations, screened the saddles that could matter by single points, and made 26 climbing-image elastic bands, from bent starts. No saddle's vibrations were calculated. The search lets the guest push out a host atom that stays near, but adds no other defect to the ideal crystal. This is diffusion through the perfect lattice, while in a real film grain boundaries are often much faster.", "definitions": "The migration barrier is the highest saddle of the lowest path found on which the guest can travel without end, over the defect's lowest form. The highest saddle over the guest's own element is the solution energy plus the barrier. The guest comes from body-centred cubic Mo. A relaxation volume is by how much the defect would swell the crystal at a fixed shape (which the bulk modulus also assumes), and directions are on the conventional cell's three axes.", "known_errors": "Interstitials' barriers in compounds haven't been checked against measurements. In tests, a final mesh 1.6 times as dense moved 9 barriers by 0.01 eV on average (0.4% of their size, and 0.03 eV at most), and 21 vacancies' formation energies by 0.03 eV on average (1.4% of their size, and 0.13 eV at most). Cells of twice the size moved 14 barriers by 0.09 eV on average (3.0% of their size, and 0.39 eV at most), and 12 vacancies' formation energies by 0.07 eV on average (2.3% of their size, and 0.29 eV at most). VASP in our DFT code's place moved 7 barriers by 0.01 eV on average (0.3% of their size, and 0.02 eV at most), and 4 vacancies' formation energies by 0.01 eV on average (0.3% of their size, and 0.02 eV at most). The search can miss a lower path or form. Of 53 routes that a test searched again, twice as hard and with other potentials, 4 ended with a saddle or a resting form over 0.1 eV lower, and 2 with one that much higher, by up to 23% of the barrier. ", "host": {"name": "V₂N", "structure": "ε-Fe₂N type, a hexagonal metal with half its octahedral holes filled", "space_group": "P-31m (162)", "r²SCAN lattice constants, Å": [4.876, 4.876, 4.515], "r²SCAN bulk modulus, GPa": 287, "supercell": "108 sites, at least 10.75 Å from their images", "formation energy, eV per atom": {"r²SCAN": -1.1, "PBEsol": -1.12, "RPBE": -0.85, "optB86b-vdW": -1.1}, "r²SCAN mean Bader charges, e": {"V": 0.89, "N": -1.79}, "r²SCAN chemical potentials, in eV from the pure elements'": {"V-rich": {"V": 0.0, "N": -3.29}, "N-rich": {"V": -1.64, "N": 0.0}}}, "values": {"migration barrier, eV": {"r²SCAN": 1.23, "PBEsol": 1.18, "RPBE": 1.19, "optB86b-vdW": 1.13, "HSE06": 1.33}, "solution energy, eV": {"r²SCAN": 6.42, "PBEsol": 6.37, "RPBE": 6.12, "optB86b-vdW": 6.12}, "highest saddle over the guest's own element, eV": {"r²SCAN": 7.65, "PBEsol": 7.56, "RPBE": 7.3, "optB86b-vdW": 7.25}, "directions": "That barrier is for travel within the (0 0 1) plane or any equivalent.", "migration barrier in all three dimensions, eV": {"r²SCAN": 1.55, "PBEsol": 1.43, "RPBE": 1.54, "optB86b-vdW": 1.39}, "agreement": "r²SCAN, PBEsol, RPBE and optB86b-vdW put the migration barrier from 1.13 to 1.23 eV, a spread of 8% of r²SCAN's value."}, "rates": {"about": "Each is log₁₀ of a rate in s⁻¹, as ν exp(−E/kT) with that functional's energy. ν is 4.1 THz, the frequency in a sine-shaped well of the limiting hop's r²SCAN height, length and mass. That leaves out the entropy and the number of equivalent hops, which can add two or more decades, and an error of 0.1 eV is 0.75 decades at 400 °C.", "one interstitial's passages over the highest saddle": {"100 °C": {"r²SCAN": -4.0, "PBEsol": -3.4, "RPBE": -3.4, "optB86b-vdW": -2.7}, "400 °C": {"r²SCAN": 3.4, "PBEsol": 3.8, "RPBE": 3.7, "optB86b-vdW": 4.1}, "800 °C": {"r²SCAN": 6.8, "PBEsol": 7.1, "RPBE": 7.0, "optB86b-vdW": 7.3}}}, "the lowest form, in r²SCAN": {"form": "The guest lies off the sites, 1.11 Å from the nearest. Empty or shared sites: N (1.1 Å from the guest), V (1.3 Å from the guest). An atom of V (2.1 Å from the guest) lies off the sites, 1.95 Å from an atom of N. An atom of N (3.2 Å from the guest) lies off the sites, 1.95 Å from an atom of V.", "guest's nearest atoms' distances, Å": {"V": [2.1, 2.17, 2.29, 2.65, 2.69, 2.7]}, "guest's Bader charge, e": -0.89, "guest's Bader volume, Å³": 17.9, "guest's moment, μB": 0.0, "relaxation volume, Å³": 19.2, "atoms around the guest (x y z from it, Å)": "V -0.64 -1.97 -0.39; V -0.66 2.06 0.05; V 2.24 0.42 -0.21; V -1.43 0.29 2.21; V 1.03 -1.23 2.16; V -1.39 0.19 -2.31; V 1.08 -1.18 -2.32; N -2.27 -1.25 -1.24; V 1.05 1.64 2.12; V 1.03 1.61 -2.27; V -2.97 0.23 -0.08; N 0.28 -2.75 1.15; N -2.27 1.69 1.10; N 2.72 -1.20 -1.20; N 0.25 0.22 3.20; V 1.89 -2.61 -0.06; N 0.27 3.13 -1.24; N 2.73 1.71 1.11; N 0.23 0.22 -3.45"}, "the highest saddle, in r²SCAN": {"on a hop in which": "the guest moves 0.95 Å", "guest's nearest atoms' distances, Å": {"N": [2.2, 2.2, 2.84, 2.84], "V": [2.31, 2.31, 2.32, 2.32, 2.39, 2.39]}, "guest's Bader charge, e": -0.37, "guest's Bader volume, Å³": 16.1, "guest's moment, μB": 0.0, "relaxation volume, Å³": 17.9, "atoms around the guest (x y z from it, Å)": "N -0.17 -0.09 -2.19; N -0.16 -0.10 2.19; V -1.03 1.60 1.30; V 0.87 -1.70 -1.30; V 1.78 -0.36 1.45; V 0.58 1.72 -1.45; V -1.23 -1.61 1.27; V -2.01 -0.26 -1.27; N -0.21 2.84 0.00; N 2.35 -1.60 0.00; N -2.71 -1.57 0.00; V 1.48 2.66 1.06; V 3.04 -0.05 -1.06; V -1.90 2.71 -1.07; V 1.40 -3.00 1.07; N 2.28 1.32 2.29; N 2.28 1.31 -2.29"}, "path": {"about": "Energies here are r²SCAN's with the quicker settings, over form A, which is the lowest with the final ones. These hops can be repeated without end, and each round advances the guest by 2.44 Å along [1 1 0] on average.", "forms": {"A": {"energy, eV": 0.0, "form": "The guest lies off the sites, 1.11 Å from the nearest. Empty or shared sites: N (1.1 Å from the guest), V (1.3 Å from the guest). An atom of V (2.1 Å from the guest) lies off the sites, 1.95 Å from an atom of N. An atom of N (3.2 Å from the guest) lies off the sites, 1.95 Å from an atom of V."}, "B": {"energy, eV": 0.06, "form": "The guest is on a site of V, 0.11 Å from its centre. An atom of V (2.9 Å from the guest) lies off the sites, 2.18 Å from an atom of V."}, "C": {"energy, eV": 0.23, "form": "The guest is on a site of V, 0.05 Å from its centre. An atom of V (3.0 Å from the guest) lies off the sites, 2.0 Å from an atom of N."}, "D": {"energy, eV": 0.29, "form": "The guest is on a site of V, 0.12 Å from its centre. An atom of V (2.5 Å from the guest) lies off the sites, 2.15 Å from an atom of N."}, "E": {"energy, eV": 0.2, "form": "The guest is on a site of V, 0.13 Å from its centre. Empty or shared site: V (3.0 Å from the guest). An atom of V (2.5 Å from the guest) lies off the sites, 1.92 Å from an atom of V. An atom of V (3.7 Å from the guest) lies off the sites, 1.92 Å from an atom of V."}, "F": {"energy, eV": 0.88, "form": "The guest lies off the sites, 1.62 Å from the nearest. Empty or shared sites: V (1.6 Å from the guest), V (1.6 Å from the guest). An atom of V (2.3 Å from the guest) lies off the sites, 1.9 Å from an atom of N. An atom of V (2.3 Å from the guest) lies off the sites, 1.9 Å from an atom of N."}}, "hops": [{"from": "B", "to": "C", "in which": "an atom of V moves 1.18 Å and an atom of V moves 1.01 Å", "top, eV": 0.49}, {"from": "C", "to": "B", "in which": "an atom of V moves 1.18 Å and an atom of V moves 1.01 Å", "top, eV": 0.49}, {"from": "B", "to": "D", "in which": "an atom of V moves 1.35 Å", "top, eV": 0.92}, {"from": "D", "to": "E", "in which": "an atom of V moves 1.01 Å", "top, eV": 0.65}, {"from": "E", "to": "F", "in which": "an atom of V moves 1.64 Å and the guest moves 1.5 Å", "top, eV": 1.15}, {"from": "F", "to": "F", "in which": "the guest moves 0.95 Å", "top, eV": 1.18}, {"from": "F", "to": "E", "in which": "an atom of V moves 1.64 Å and the guest moves 1.5 Å", "top, eV": 1.15}, {"from": "E", "to": "D", "in which": "an atom of V moves 1.01 Å", "top, eV": 0.65}, {"from": "D", "to": "B", "in which": "an atom of V moves 1.35 Å", "top, eV": 0.92}]}, "run_times": ["r²SCAN relaxation of the perfect supercell, in our DFT code (108 atoms): 55 s on 16 vCPUs (AMD EPYC).", "r²SCAN single points at the full cutoff, on the fine mesh with a search for lower electronic states, and on the coarse mesh, in our DFT code, 8 runs (108 to 109 atoms): 657 to 2,732 s each on 16 vCPUs (AMD EPYC, Intel Xeon).", "single points in PBEsol, RPBE, optB86b-vdW, in our DFT code, 2 runs (108 to 109 atoms): 103 to 1,657 s each on 8 vCPUs (AMD EPYC, AMD EPYC 9755).", "relaxations of a reference crystal or molecule in each functional, in our DFT code, 8 runs (1 to 9 atoms): 6 to 49 s each on 8 vCPUs (AMD EPYC).", "a search for forms and paths with the learned potential PET-MAD-S 1.6, which only proposes structures (109 atoms): 2,246 s on 8 vCPUs (AMD EPYC).", "a stretch of the search for the lowest path, which is many r²SCAN relaxations and elastic bands, in our DFT code, 7 runs (109 atoms): 2,166 to 3,434 s each on 16 vCPUs (AMD EPYC, Intel Xeon).", "single points in HSE06, in our DFT code (109 atoms): 53 s on one H100."]}